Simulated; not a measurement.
{"material": "I-42d MgGeAs₂(110) on P2₁/c La₂Si₂O₇(001)", "family": "junctions of semiconductors and insulators", "design": {"substrate": "La2Si2O7", "film": "MgGeAs2", "fit": 1}, "method": "One abrupt interface between two stoichiometric slabs in vacuum, at 0 K, with the film strained to the substrate. Indices are on the axes of each space group's standard setting. Each crystal was relaxed beforehand in r²SCAN+rVV10 in VASP. The learned potential PET-MAD ranked its faces and endings, and with D3 chose the arrangement, and but for magnetic metals and some other magnets set the film's thinning and inner displacements and each slab's far face, which DFT holds as they are. r²SCAN+rVV10 in our DFT code (PAW, 480 eV, dipole correction) relaxed up to 6 Å on each side of the interface, and the same atoms of each slab alone, for up to three pairs of endings. The values are those of the pair with the highest work of separation less the cost of its two cuts, which is the potential's less what the bare slabs gain in DFT. That pair's bare substrate is then looked up in a table, made once beforehand, of the slabs that this library's calculations relaxed for the same cut of that face. The lowest in the same cell and on the same k-mesh is taken, unless one on another mesh, or in a smaller cell that tiles this one, is clearly lower. Any with more paired anions is passed over. The table's slab is run as it stands, in this cell and on this k-mesh, and here it's 0.09 J/m² lower than the search's own. So the work of separation, the substrate's bare levels and the dipole are that slab's. The bare film is the search's own, and may not be its lowest. The field that carries the joined cell's band edges to the interface is still fitted with the search's own slab. Band edges are those of the unstrained bulk crystals in HSE06, plus any spin–orbit shift, lined up by the atoms' potentials in each slab's middle, and followed to the interface along any field there. The spin–orbit shifts of La₂Si₂O₇ and MgGeAs₂ are from r²SCAN in VASP.", "check_against_measurements": {"summary": "The valence offsets were compared with published measurements on 103 pairs, whatever face was measured, and the conduction offsets on 40, many of them derived from measured gaps. They were 0.91 and 0.93 eV off (root mean square). Half of the valence offsets were within 0.38 eV, but 19 missed by over 1 eV, and the worst by 3.9 eV. Sorted afterwards, those with a face that is said to be made neutral by a partly filled plane, or with a warning of a field, did no better than predicting no change, and those with a gap of over 6 eV were about 1.2 eV off. The work and the dipole are unchecked. About a fifth of the library was added after this comparison: most of its magnets, ordered alloys and semimetals, every crystal of over 24 atoms, and those with Pr, Nd or a noble gas.", "properties": {"valence offset": {"bar": "missed, with a mean error in a change of 0.92 eV, against a bar of 0.35 and 1.76 for predicting no change", "least_change_taken_as_resolved": "0.95 eV"}, "conduction offset": {"bar": "missed, with a mean error in a change of 0.70 eV, against a bar of 0.35 and 1.42 for predicting no change", "least_change_taken_as_resolved": "0.95 eV"}}}, "known_limit": "Our DFT code often warns that a k-mesh, which is shifted off Γ, lacks the crystal's symmetry. For 107 bulk crystals with that warning, the HSE06 gaps were within 0.1 eV of VASP's. Its effect on the slabs is untested.", "warnings": ["Only those faces of La₂Si₂O₇ that have small cells were tried, so it may have one of lower energy.", "Nothing tests how far the two crystals would react in time, or whether this interface could be grown. Other faces, endings or oxygen contents can give very different values."], "caution": "Some of these results are doubtful; see the notes after them.", "substrate": {"formula": "La2Si2O7", "space_group": "P2_1/c", "lattice_lengths_A": [5.424, 8.746, 14.177], "face": "(001)", "cells_in_the_ending": 1, "outer_planes_before_relaxing": "LaO₂, SiO at 0.9 Å, LaO₂ at 2.1 Å, O₂ at 2.4 Å", "on_the_relaxed_bare_face": "each element's outermost atom lies at a depth of 0.0 Å for O, 0.7 Å for La and 0.7 Å for Si", "hse06_gap_eV": 6.95, "r2scan_rvv10_gap_without_spin_orbit_coupling_eV": 5.57, "spin_orbit_coupling_included": true, "bare_ionisation_energy_eV": 7.99, "bare_electron_affinity_eV": 1.05}, "film": {"formula": "MgGeAs2", "space_group": "I-42d", "lattice_lengths_A": [5.944, 5.944, 11.071], "face": "(110)", "cells_in_the_ending": 1, "outer_planes_before_relaxing": "MgGeAs₂, MgGeAs₂ at 2.2 Å", "on_the_relaxed_bare_face": "each element's outermost atom lies at a depth of 0.0 Å for As, 0.8 Å for Mg and 0.8 Å for Ge", "note": "The lattice lengths are the unstrained crystal's, and the bare levels the strained film's.", "hse06_gap_eV": 1.51, "r2scan_rvv10_gap_without_spin_orbit_coupling_eV": 1.25, "spin_orbit_coupling_included": true, "bare_ionisation_energy_eV": 5.42, "bare_electron_affinity_eV": 3.9}, "fit": "2 cells of MgGeAs₂(110) on 2 of La₂Si₂O₇(001), with [1-10] along [010], in 94.9 Å² and 220 atoms; the film is strained by +4.0% and −2.0% in the plane and −0.3% along its normal", "values": {"valence_offset_eV": 3.23, "conduction_offset_eV": -2.2, "work_of_separation_J_per_m2": 0.9, "shortest_distance_across_A": 1.93, "interface_dipole_eV": 0.65, "alignment": "straddling (type I), with the lower conduction edge in MgGeAs₂ and the higher valence edge in MgGeAs₂"}, "standard_errors": {}, "definitions": {"valence_offset_eV": "The film's valence edge less the substrate's.", "conduction_offset_eV": "The film's conduction edge less the substrate's.", "work_of_separation_J_per_m2": "The energy to part the interface into two relaxed slabs, with the film still strained.", "shortest_distance_across_A": "The shortest distance between an atom of the substrate and one of the film.", "interface_dipole_eV": "How far joining raises the film's levels against the substrate's, from where a common vacuum level puts them."}, "search": ["the learned potential PET-MAD, with D3's dispersion, relaxed 64 placings of 2 pairs of endings, and has a work of separation of 1.01 J/m² for this one, against its own bare slabs", "La₂Si₂O₇ ends, before relaxing and in one cell of its face, in LaO₂, SiO at 0.9 Å, LaO₂ at 2.1 Å, O₂ at 2.4 Å", "MgGeAs₂ ends, before relaxing and in one cell of its face, in MgGeAs₂, MgGeAs₂ at 2.2 Å"], "other_endings": ["with La₂Si₂O₇ ending in LaO, O at 0.4 Å, SiO at 1.2 Å, LaO₂ at 2.4 Å, the search's own cells rank 0.21 J/m² behind in the same DFT, and that pair was taken no further"], "bonding": "shortest distance across 1.93 Å (Ge–O, the film's atom first); contacts within 1.17 times their covalent radii and 0.7 Å of both atoms' shortest: Ge–O 1.1 per nm² at 1.93 Å, Mg–O 3.2 per nm² at 1.98–2.30 Å, As–La 4.2 per nm² at 3.07–3.66 Å, Ge–La 1.1 per nm² at 3.38 Å", "structure": {"cell_A": [[0.0, 8.746, 0.0], [-10.849, 0.0, 0.0], [0.0, 0.0, 56.0]], "symbols": "O O La Si O O La O O O Si Si O O O La O O Si La O O O O La Si O O La O O O Si Si O O O La O O Si La O O O O La Si O O La O O O Si Si O O O La O O Si La O O O O La Si O O La O O O Si Si O O O La O O Si La O O O O La Si O O La O O O Si Si O O O La O O Si La O O O O La Si O O La O O O Si Si O O O La O O Si La O O As Mg Ge As As Mg Ge As As Mg Ge As As Mg Ge As As Mg Ge As As Mg Ge As As Mg Ge As As Mg Ge As As Mg Ge As As Mg Ge As As Mg Ge As As Mg Ge As As Mg Ge As As Mg Ge As As Mg Ge As As Mg Ge As As Mg Ge As As Mg Ge As As Mg Ge As As Mg Ge As As Mg Ge As As Mg Ge As", "substrate_atoms": 132, "positions_from_the_learned_potential_A": [[-4.88, 3.92, 7.31], [-1.93, 3.25, 6.69], [-3.74, 2.15, 7.23], [-1.02, 4.22, 7.63], [-1.37, 5.78, 7.67], [-4.18, 6.98, 8.84], [-1.11, 7.54, 8.92], [-5.33, 1.23, 8.9], [-1.27, 3.62, 9.18], [-2.48, 1.24, 9.13], [-1.14, 2.06, 9.6], [-3.95, 6.64, 10.38], [-2.57, 7.35, 10.88], [-4.01, 5.08, 10.85], [-5.2, 7.45, 11.11], [-3.96, 0.93, 11.15], [-0.9, 1.91, 11.19], [-3.46, 2.87, 12.28], [-3.85, 4.43, 12.34], [-1.22, 7.08, 13.03], [-2.62, 5.11, 13.16], [-5.21, 4.67, 13.22], [-2.7, 0.29, 13.32], [-5.29, 0.74, 13.38], [-1.26, 2.7, 13.51], [-4.05, 0.06, 14.2], [-4.44, 7.25, 14.26], [-1.64, 6.43, 15.33], [-3.93, 5.32, 15.38], [-2.65, 3.1, 15.52], [-3.88, 0.69, 15.69], [-5.24, 3.02, 15.77], [-3.88, 2.23, 16.2], [-1.36, 6.52, 16.91], [-5.42, 5.73, 17.33], [-1.35, 8.06, 17.42], [-2.58, 5.65, 17.59], [-1.31, 3.43, 17.73], [-3.59, 2.32, 17.78], [-0.79, 1.5, 18.85], [-1.18, 8.68, 18.91], [-3.98, 6.04, 19.6], [-5.38, 8.01, 19.72], [-2.54, 8.45, 19.79], [-0.03, 4.08, 19.89], [-2.62, 3.64, 19.95], [-4.01, 1.67, 20.08], [-1.39, 4.29, 20.78], [-1.74, 5.86, 20.86], [-4.52, 6.54, 21.9], [-1.22, 7.81, 21.95], [-5.45, 1.29, 21.99], [-1.24, 3.66, 22.27], [-2.67, 1.37, 22.27], [-1.29, 2.1, 22.76], [-4.22, 6.62, 23.47], [-2.73, 7.19, 23.8], [-4.8, 5.26, 24.22], [-5.22, 7.82, 24.05], [-4.07, 1.23, 24.3], [-1.13, 1.79, 24.32], [-4.36, 3.05, 25.96], [-4.03, 4.58, 25.54], [-1.34, 6.49, 25.76], [-2.48, 4.71, 25.19], [-4.59, 5.73, 26.65], [-10.3, 3.92, 7.31], [-7.35, 3.25, 6.69], [-9.16, 2.15, 7.23], [-6.44, 4.22, 7.63], [-6.8, 5.78, 7.67], [-9.6, 6.98, 8.84], [-6.53, 7.54, 8.92], [-10.75, 1.23, 8.9], [-6.7, 3.62, 9.18], [-7.91, 1.24, 9.13], [-6.56, 2.06, 9.6], [-9.38, 6.64, 10.38], [-8.0, 7.35, 10.88], [-9.43, 5.08, 10.85], [-10.63, 7.45, 11.11], [-9.38, 0.93, 11.15], [-6.32, 1.91, 11.19], [-8.88, 2.87, 12.28], [-9.27, 4.43, 12.34], [-6.65, 7.08, 13.03], [-8.04, 5.11, 13.16], [-10.63, 4.67, 13.22], [-8.12, 0.29, 13.32], [-10.71, 0.74, 13.38], [-6.68, 2.7, 13.51], [-9.48, 0.06, 14.2], [-9.87, 7.25, 14.26], [-7.07, 6.43, 15.33], [-9.35, 5.32, 15.38], [-8.08, 3.1, 15.52], [-9.31, 0.69, 15.69], [-10.67, 3.02, 15.77], [-9.3, 2.23, 16.2], [-6.78, 6.52, 16.91], [-10.84, 5.73, 17.33], [-6.78, 8.06, 17.42], [-8.01, 5.65, 17.59], [-6.73, 3.43, 17.73], [-9.02, 2.32, 17.78], [-6.22, 1.5, 18.85], [-6.61, 8.68, 18.91], [-9.41, 6.04, 19.6], [-10.8, 8.01, 19.72], [-7.96, 8.45, 19.79], [-5.46, 4.08, 19.89], [-8.05, 3.64, 19.95], [-9.44, 1.67, 20.08], [-6.81, 4.3, 20.78], [-7.21, 5.86, 20.82], [-9.62, 6.9, 21.94], [-6.74, 7.84, 21.91], [-0.03, 1.3, 22.05], [-6.66, 3.66, 22.26], [-8.07, 1.38, 22.33], [-6.67, 2.11, 22.76], [-9.41, 6.77, 23.53], [-8.09, 7.59, 24.05], [-9.3, 5.23, 24.0], [-10.71, 7.56, 24.16], [-9.59, 1.18, 24.31], [-6.31, 1.85, 24.3], [-9.12, 3.05, 25.36], [-9.14, 4.63, 25.53], [-6.52, 7.02, 25.89], [-7.85, 5.27, 26.32], [-10.32, 5.33, 26.41], [-7.91, 4.54, 49.31], [-9.04, 2.27, 48.55], [-3.57, 2.03, 48.47], [-7.91, 8.55, 48.96], [-5.44, 2.11, 46.98], [-1.33, 0.05, 46.93], [-1.3, 4.39, 46.85], [-10.83, 2.32, 46.69], [-8.11, 0.14, 44.83], [-4.03, 2.22, 44.73], [-9.44, 2.2, 44.71], [-8.12, 4.27, 44.65], [-10.85, 2.09, 42.73], [-1.3, 4.4, 42.62], [-1.32, 0.03, 42.63], [-5.42, 2.34, 42.53], [-8.13, 4.52, 40.63], [-9.43, 2.21, 40.53], [-4.04, 2.21, 40.53], [-8.14, 8.65, 40.43], [-5.42, 2.09, 38.54], [-1.3, 0.03, 38.43], [-1.32, 4.4, 38.44], [-10.84, 2.34, 38.33], [-8.13, 0.15, 36.44], [-4.01, 2.21, 36.34], [-9.46, 2.21, 36.34], [-8.14, 4.28, 36.24], [-10.85, 2.09, 34.34], [-1.3, 4.4, 34.24], [-1.32, 0.03, 34.24], [-5.42, 2.34, 34.14], [-8.19, 4.56, 32.33], [-9.33, 2.17, 32.26], [-4.05, 2.15, 32.11], [-8.03, 8.66, 32.0], [-5.33, 1.96, 30.0], [-1.36, 0.07, 29.74], [-1.31, 4.49, 30.36], [-10.81, 2.44, 30.17], [-8.23, 8.47, 27.95], [-9.24, 5.81, 28.0], [-9.86, 1.53, 27.62], [-8.92, 3.32, 28.87], [-2.48, 0.17, 49.31], [-3.61, 6.64, 48.55], [-8.99, 6.4, 48.47], [-2.49, 4.18, 48.96], [-0.02, 6.48, 46.98], [-6.75, 4.43, 46.93], [-6.73, 0.02, 46.85], [-5.41, 6.69, 46.69], [-2.69, 4.51, 44.83], [-9.45, 6.59, 44.73], [-4.02, 6.57, 44.71], [-2.69, 8.64, 44.65], [-5.42, 6.46, 42.73], [-6.72, 0.03, 42.62], [-6.75, 4.4, 42.63], [-10.84, 6.71, 42.53], [-2.7, 0.15, 40.63], [-4.01, 6.59, 40.53], [-9.46, 6.59, 40.53], [-2.71, 4.28, 40.43], [-10.85, 6.46, 38.54], [-6.72, 4.4, 38.43], [-6.75, 0.03, 38.44], [-5.42, 6.71, 38.33], [-2.7, 4.52, 36.44], [-9.43, 6.59, 36.34], [-4.04, 6.59, 36.34], [-2.71, 8.65, 36.24], [-5.42, 6.46, 34.34], [-6.72, 0.03, 34.24], [-6.75, 4.4, 34.24], [-10.84, 6.71, 34.14], [-2.64, 0.14, 32.14], [-4.11, 6.62, 32.09], [-9.46, 6.68, 32.13], [-2.85, 4.29, 32.18], [-10.8, 6.51, 30.12], [-6.8, 4.08, 30.22], [-6.78, 8.67, 29.91], [-5.6, 6.49, 29.88], [-2.32, 4.56, 28.24], [-3.87, 2.4, 27.79], [-3.83, 6.45, 28.25], [-2.88, 8.59, 27.46]], "relaxed_positions_A": [[-4.88, 3.92, 7.31], [-1.93, 3.25, 6.69], [-3.74, 2.15, 7.23], [-1.02, 4.22, 7.63], [-1.37, 5.78, 7.67], [-4.18, 6.98, 8.84], [-1.11, 7.54, 8.92], [-5.33, 1.23, 8.9], [-1.27, 3.62, 9.18], [-2.48, 1.24, 9.13], [-1.14, 2.06, 9.6], [-3.95, 6.64, 10.38], [-2.57, 7.35, 10.88], [-4.01, 5.08, 10.85], [-5.2, 7.45, 11.11], [-3.96, 0.93, 11.15], [-0.9, 1.91, 11.19], [-3.46, 2.87, 12.28], [-3.85, 4.43, 12.34], [-1.22, 7.08, 13.03], [-2.62, 5.11, 13.16], [-5.21, 4.67, 13.22], [-2.7, 0.29, 13.32], [-5.29, 0.74, 13.38], [-1.26, 2.7, 13.51], [-4.05, 0.06, 14.2], [-4.44, 7.25, 14.26], [-1.64, 6.43, 15.33], [-3.93, 5.32, 15.38], [-2.65, 3.1, 15.52], [-3.88, 0.69, 15.69], [-5.24, 3.02, 15.77], [-3.88, 2.23, 16.2], [-1.36, 6.52, 16.91], [-5.42, 5.73, 17.33], [-1.35, 8.06, 17.42], [-2.58, 5.65, 17.59], [-1.31, 3.43, 17.73], [-3.59, 2.32, 17.78], [-0.79, 1.5, 18.85], [-1.18, 8.68, 18.91], [-3.98, 6.04, 19.6], [-5.38, 8.01, 19.72], [-2.54, 8.45, 19.79], [-0.03, 4.08, 19.89], [-2.62, 3.64, 19.95], [-4.01, 1.67, 20.08], [-1.39, 4.3, 20.78], [-1.74, 5.87, 20.86], [-4.53, 6.57, 21.9], [-1.22, 7.82, 21.95], [-5.46, 1.29, 21.99], [-1.25, 3.67, 22.28], [-2.68, 1.38, 22.28], [-1.29, 2.11, 22.76], [-4.21, 6.62, 23.47], [-2.73, 7.2, 23.8], [-4.74, 5.22, 24.19], [-5.22, 7.79, 24.08], [-4.08, 1.22, 24.3], [-1.11, 1.8, 24.32], [-4.33, 3.05, 25.96], [-4.0, 4.58, 25.54], [-1.33, 6.52, 25.78], [-2.45, 4.72, 25.21], [-4.6, 5.71, 26.63], [-10.3, 3.92, 7.31], [-7.35, 3.25, 6.69], [-9.16, 2.15, 7.23], [-6.44, 4.22, 7.63], [-6.8, 5.78, 7.67], [-9.6, 6.98, 8.84], [-6.53, 7.54, 8.92], [-10.75, 1.23, 8.9], [-6.7, 3.62, 9.18], [-7.91, 1.24, 9.13], [-6.56, 2.06, 9.6], [-9.38, 6.64, 10.38], [-8.0, 7.35, 10.88], [-9.43, 5.08, 10.85], [-10.63, 7.45, 11.11], [-9.38, 0.93, 11.15], [-6.32, 1.91, 11.19], [-8.88, 2.87, 12.28], [-9.27, 4.43, 12.34], [-6.65, 7.08, 13.03], [-8.04, 5.11, 13.16], [-10.63, 4.67, 13.22], [-8.12, 0.29, 13.32], [-10.71, 0.74, 13.38], [-6.68, 2.7, 13.51], [-9.48, 0.06, 14.2], [-9.87, 7.25, 14.26], [-7.07, 6.43, 15.33], [-9.35, 5.32, 15.38], [-8.08, 3.1, 15.52], [-9.31, 0.69, 15.69], [-10.67, 3.02, 15.77], [-9.3, 2.23, 16.2], [-6.78, 6.52, 16.91], [-10.84, 5.73, 17.33], [-6.78, 8.06, 17.42], [-8.01, 5.65, 17.59], [-6.73, 3.43, 17.73], [-9.02, 2.32, 17.78], [-6.22, 1.5, 18.85], [-6.61, 8.68, 18.91], [-9.41, 6.04, 19.6], [-10.8, 8.01, 19.72], [-7.96, 8.45, 19.79], [-5.46, 4.08, 19.89], [-8.05, 3.64, 19.95], [-9.44, 1.67, 20.08], [-6.81, 4.3, 20.78], [-7.21, 5.86, 20.83], [-9.64, 6.88, 21.94], [-6.73, 7.84, 21.91], [-0.04, 1.31, 22.05], [-6.66, 3.67, 22.27], [-8.08, 1.39, 22.33], [-6.67, 2.12, 22.76], [-9.42, 6.75, 23.53], [-8.09, 7.56, 24.04], [-9.34, 5.22, 24.02], [-10.7, 7.58, 24.17], [-9.58, 1.19, 24.29], [-6.32, 1.85, 24.3], [-9.15, 3.03, 25.4], [-9.16, 4.62, 25.55], [-6.54, 6.99, 25.91], [-7.85, 5.24, 26.31], [-10.32, 5.34, 26.45], [-7.92, 4.53, 49.34], [-9.05, 2.26, 48.58], [-3.58, 2.02, 48.5], [-7.93, 8.54, 48.99], [-5.46, 2.1, 47.0], [-1.34, 0.04, 46.96], [-1.32, 4.38, 46.88], [-10.85, 2.31, 46.72], [-8.13, 0.13, 44.86], [-4.04, 2.21, 44.76], [-9.46, 2.19, 44.74], [-8.13, 4.26, 44.68], [-10.86, 2.08, 42.76], [-1.31, 4.39, 42.65], [-1.34, 0.02, 42.66], [-5.43, 2.33, 42.56], [-8.14, 4.51, 40.66], [-9.45, 2.2, 40.56], [-4.05, 2.2, 40.56], [-8.15, 8.64, 40.46], [-5.44, 2.08, 38.56], [-1.31, 0.02, 38.46], [-1.34, 4.39, 38.46], [-10.86, 2.33, 38.36], [-8.14, 0.14, 36.47], [-4.02, 2.2, 36.37], [-9.47, 2.2, 36.37], [-8.15, 4.27, 36.26], [-10.86, 2.08, 34.37], [-1.31, 4.39, 34.27], [-1.34, 0.02, 34.27], [-5.43, 2.33, 34.17], [-8.2, 4.55, 32.35], [-9.34, 2.15, 32.28], [-4.06, 2.14, 32.14], [-8.04, 8.63, 32.02], [-5.32, 1.94, 30.02], [-1.37, 0.08, 29.76], [-1.33, 4.49, 30.4], [-10.82, 2.46, 30.2], [-8.27, 8.44, 27.99], [-9.25, 5.78, 28.05], [-9.89, 1.53, 27.63], [-8.93, 3.28, 28.92], [-2.5, 0.16, 49.34], [-3.63, 6.63, 48.58], [-9.01, 6.39, 48.5], [-2.5, 4.17, 48.99], [-0.03, 6.47, 47.0], [-6.76, 4.42, 46.96], [-6.74, 0.01, 46.88], [-5.42, 6.68, 46.72], [-2.7, 4.5, 44.86], [-9.46, 6.58, 44.76], [-4.03, 6.56, 44.74], [-2.71, 8.63, 44.68], [-5.44, 6.45, 42.76], [-6.74, 0.02, 42.65], [-6.76, 4.39, 42.66], [-10.86, 6.7, 42.56], [-2.72, 0.14, 40.66], [-4.02, 6.58, 40.56], [-9.47, 6.58, 40.56], [-2.73, 4.27, 40.46], [-10.86, 6.45, 38.56], [-6.74, 4.39, 38.46], [-6.76, 0.02, 38.46], [-5.43, 6.7, 38.36], [-2.72, 4.51, 36.47], [-9.45, 6.58, 36.37], [-4.05, 6.58, 36.37], [-2.73, 8.64, 36.26], [-5.44, 6.45, 34.37], [-6.74, 0.02, 34.27], [-6.76, 4.39, 34.27], [-10.86, 6.7, 34.17], [-2.65, 0.14, 32.17], [-4.12, 6.62, 32.12], [-9.47, 6.66, 32.17], [-2.88, 4.29, 32.22], [-10.82, 6.49, 30.15], [-6.8, 4.06, 30.25], [-6.78, 8.65, 29.92], [-5.61, 6.47, 29.9], [-2.33, 4.56, 28.27], [-3.88, 2.4, 27.8], [-3.84, 6.44, 28.26], [-2.91, 8.58, 27.49]], "largest_force_eV_per_A": 0.037}, "notes_on_the_results": {"warnings": ["The joined cell has rearranged, moving an atom of O in La₂Si₂O₇ by 1.3 Å and an atom of As in MgGeAs₂ by 1.6 Å, and another search could end elsewhere.", "Alone, the slab of La₂Si₂O₇ has rearranged, moving an atom of La by 2.6 Å. Its bare levels are that slab's, and the work is measured against it.", "The method joins the film to the table's slab again only where under 0.5 J/m² of work is left, so this joined cell is the search's own, and may not be the lowest. A lower one would have a higher work, and could have another line-up and dipole.", "The comparison with measurements had each search's own bare slabs and joined cell, so it doesn't test a work that is found this way."]}, "run_times": ["structure search with the learned potential PET-MAD and D3 (220 atoms): 805 s on 16 vCPUs (AMD EPYC).", "r²SCAN+rVV10 potentials and edges of a bulk crystal in our DFT code, 2 runs (8 to 44 atoms): 6 to 11 s each on 16 vCPUs (AMD EPYC).", "HSE06 band edges of a bulk crystal in our DFT code (44 atoms): 19 s on 60 vCPUs (AMD EPYC).", "HSE06 band edges of a bulk crystal in our DFT code (8 atoms): 21 s on 16 vCPUs (AMD EPYC).", "r²SCAN+rVV10 relaxation of a slab in our DFT code, 5 runs (88 to 220 atoms): 186 to 2,424 s each on 16 vCPUs (Intel Xeon).", "r²SCAN+rVV10 single point of a slab in our DFT code, 5 runs (88 to 220 atoms): 99 to 544 s each on 16 vCPUs (Intel Xeon).", "r²SCAN+rVV10 single point of the table's slab in our DFT code (132 atoms): 107 s on 16 vCPUs (Intel Xeon).", "HSE06 band edges of La₂Si₂O₇, at listed points and over the zone, in our DFT code (44 atoms): 33 s on 16 vCPUs (Intel Xeon).", "HSE06 band edges of MgGeAs₂, at listed points and over the zone, in our DFT code (8 atoms): 18 s on 16 vCPUs (AMD EPYC)."]}